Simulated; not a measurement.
{"property": "nucleation of a metal on a surface: a small cluster, flat against heaped", "metal": "Pt", "atoms": 2, "substrate": "monolayer MoSe₂", "series": ["Pt clusters on monolayer MoSe₂, by the number of atoms", "Clusters of 2 atoms on monolayer MoSe₂, by the metal", "Clusters of 2 Pt atoms, by the substrate"], "slab": "It's one free-standing layer. Its cell has 48 atoms.", "method": "Plane-wave PAW DFT, with a dipole correction, a 2×2 k-mesh and 0.03 eV of Gaussian smearing, from which the energies are extrapolated to none. r²SCAN+rVV10 (cutoff 570 eV) chose the structures. PBEsol (420 eV) and rev-vdW-DF2 (420 eV) relaxed those again wherever they give a value, with no wider search. Each of these has its own lattice constant. HSE06+D3(BJ) (420 eV) gives single points on r²SCAN+rVV10's structures. In the DFT code each final energy had a search for lower electronic states with collinear spins, which doesn't try every magnetic order. There is no spin–orbit, zero-point or thermal term, and no vibrations were calculated. The free atom is in each method's lowest state, which needn't be the real atom's.", "search": "The learned potentials PET-MAD-S v1.6.0 and PET-OMat-S v1.0.0 (with D3) and a third one relaxed 350 random, grown and altered starts, and any that split or came within 4.3 Å of its periodic image was dropped. r²SCAN+rVV10 at 450 eV on a 1×1 k-mesh shifted off Γ began to relax 16 of their low structures, and went on with 6, of which 3 had the full settings. A potential also chose some of the relaxations' steps, but every structure here ends on DFT's own forces (at most 0.06 eV/Å, or 0.08 in the other relaxed methods).", "definitions": "A cluster is heaped if an atom sits on top of others, or stands over 1.2 Å above one and clearly further from the slab, so an upright one counts. Any other is called flat, and can be tilted, puckered or even three-dimensional. Either may be a saddle. One under which a bond of the slab has parted counts apart, as reacted. Reactions, alloying and defects weren't searched for. But for their difference, the energies are of the lower of flat and heaped, and a positive binding is a gain.", "known_errors": "This method missed our own marks against measurements. In r²SCAN+rVV10, dimers' binding on metals had a median error of 47% (0.09 eV; always guessing the measured median gives 34%), too strong in 6 of 14, with the right sign in 10 of 11 changes over 0.1 eV. Lone atoms' binding, nearly all on metals, had a median error of 26% (0.53 eV; always guessing the measured median gives 15%), too strong in 21 of 26, with the right sign in 48 of 62 changes over 0.1 eV. Whether the flat cluster of six is the lower gave the observed wetting in 50 of 59 pairs, and wrongly said 'wets' in 9 and 'does not wet' in 0, while guessing that metals alone are wetted gets 50. No nitride, silica or passivated face was among these. A search of twice the effort from another seed, on 25 random pairs of this sort, ended over 0.1 eV lower for 8 of 129 structures and as much higher for 1 (by at most 1.2 eV, or 11% of that one's binding against free atoms). It found 6 forms that the first hadn't, and missed 3. With a denser mesh (and a metal one layer thicker) or a wider sheet, the binding per atom of 12 clusters of four against free atoms moved by at most 0.09 eV (2%). Heaped less flat moved by at most 0.11 eV (10% of its mean size), but for one case whose new search missed the lowest heap, by 2.0 eV.", "doubts": ["Some of these results are doubtful; see the notes after them."], "note": "Its flat form's atoms differ in height by 0.9 Å, so that form isn't a level layer.", "energies_eV": {"heaped less flat, for the whole cluster (positive if flat is lower)": {"r²SCAN+rVV10": 0.35, "PBEsol": 0.48, "rev-vdW-DF2": 0.35, "HSE06+D3(BJ)": 0.78}, "binding per atom, against lone adatoms": {"r²SCAN+rVV10": 0.12, "PBEsol": 0.05, "rev-vdW-DF2": 0.14, "HSE06+D3(BJ)": 0.04}, "binding of the last atom, against a lone adatom": {"r²SCAN+rVV10": 0.24, "PBEsol": 0.09, "rev-vdW-DF2": 0.27, "HSE06+D3(BJ)": 0.09}, "energy per atom over the bulk metal": {"r²SCAN+rVV10": 3.02, "PBEsol": 2.94, "rev-vdW-DF2": 2.83}, "binding per atom, against free atoms": {"r²SCAN+rVV10": 3.09, "PBEsol": 3.48, "rev-vdW-DF2": 3.07, "HSE06+D3(BJ)": 2.99}}, "agreement_on_the_sign": {"heaped less flat, for the whole cluster (positive if flat is lower)": "all 4 methods agree", "binding per atom, against lone adatoms": "too close to tell, as a value is within 0.04 eV of zero"}, "structures_in_r²SCAN+rVV10": {"surface_cell_ang": [[13.22, 0.0], [6.61, 11.44]], "flat": {"shape": "a line", "raised_atoms": 0, "distances_between_neighbours_ang": [2.64], "each_atom's_nearest_in_the_slab_ang": ["Se 2.28", "Se 2.37, Se 2.42, Se 2.43"], "heights_over_the_clean_slab's_highest_atom_but_H_ang": [2.17, 1.28], "largest_move_of_a_slab_atom_but_H_ang": 0.18, "bader_charge_e": -0.31, "atoms'_Hirshfeld_moments_muB": [0.0, 0.0], "moment_of_the_cell_muB": 0.0, "highest_filled_and_lowest_empty_level_on_the_mesh_from_the_vacuum_eV": [-5.06, -4.13], "binding_within_the_cluster_lifted_off_and_frozen_eV": 2.91, "binding_of_that_frozen_cluster_to_the_slab_eV": 3.27, "distance_to_its_periodic_image_ang": 11.2, "atoms_from_its_middle_ang": ["Pt 1.07 0.63 0.45", "Pt -1.07 -0.63 -0.45"], "nearest_slab_atoms_ang": ["Se 0.63 0.36 -1.78", "Se -1.19 -2.74 -1.63", "Se -2.96 0.33 -1.63", "Mo -1.20 -0.70 -3.31"]}, "heaped": {"shape": "a line", "raised_atoms": 1, "distances_between_neighbours_ang": [2.36], "each_atom's_nearest_in_the_slab_ang": ["Se 4.23", "Se 2.46, Se 2.46, Se 2.46"], "heights_over_the_clean_slab's_highest_atom_but_H_ang": [3.78, 1.42], "largest_move_of_a_slab_atom_but_H_ang": 0.17, "bader_charge_e": -0.22, "atoms'_Hirshfeld_moments_muB": [1.2, 0.4], "moment_of_the_cell_muB": 2.0, "highest_filled_and_lowest_empty_level_on_the_mesh_from_the_vacuum_eV": [-5.46, -4.79], "binding_within_the_cluster_lifted_off_and_frozen_eV": 3.66, "binding_of_that_frozen_cluster_to_the_slab_eV": 2.17, "distance_to_its_periodic_image_ang": 13.2, "atoms_from_its_middle_ang": ["Pt 0.00 0.00 1.18", "Pt 0.00 0.00 -1.18"], "nearest_slab_atoms_ang": ["Se 0.00 -2.06 -2.52", "Se 1.78 1.04 -2.52", "Se -1.79 1.03 -2.52", "Mo 0.00 0.00 -4.12"]}}, "states_in_HSE06+D3(BJ)": {"flat": {"moment_of_the_cell_muB": 0.0, "highest_filled_and_lowest_empty_level_on_the_mesh_from_the_vacuum_eV": [-5.33, -3.78]}, "heaped": {"moment_of_the_cell_muB": 2.0, "highest_filled_and_lowest_empty_level_on_the_mesh_from_the_vacuum_eV": [-5.61, -4.41]}, "clean slab": {"band_edges_from_the_vacuum_on_a_3x3_mesh_through_Gamma_eV": [-5.72, -3.81]}, "D3's_part_of_heaped_less_flat_which_can_jump_with_coordination_eV": 0.32}, "lone_adatom": {"binding_against_the_free_atom_eV": {"r²SCAN+rVV10": 2.97, "PBEsol": 3.43, "rev-vdW-DF2": 2.94, "HSE06+D3(BJ)": 2.95}, "in_r²SCAN+rVV10": {"each_atom's_nearest_in_the_slab_ang": ["Se 2.39, Se 2.39, Se 2.39"], "heights_over_the_clean_slab's_highest_atom_but_H_ang": [1.21], "largest_move_of_a_slab_atom_but_H_ang": 0.21, "bader_charge_e": -0.13, "atoms'_Hirshfeld_moments_muB": [0.0], "moment_of_the_cell_muB": 0.0, "highest_filled_and_lowest_empty_level_on_the_mesh_from_the_vacuum_eV": [-5.43, -3.89]}}, "free_atom's_unpaired_electrons": {"r²SCAN+rVV10": 2.0, "PBEsol": 2.0, "rev-vdW-DF2": 2.0, "HSE06+D3(BJ)": 2.0}, "bulk_metal_cohesive_energy_eV": {"r²SCAN+rVV10": 6.11, "PBEsol": 6.41, "rev-vdW-DF2": 5.9}, "clean_slab_in_r²SCAN+rVV10": {"band_edges_from_the_vacuum_on_a_3x3_mesh_through_Gamma_eV": [-5.58, -4.01]}, "notes_on_the_results": {"doubts": ["The program questioned the state or energy of the free atom in PBEsol (fractionally_occupied_shell) and the free atom in rev-vdW-DF2 (fractionally_occupied_shell)."]}, "run_times": ["relaxations with a learned potential, and not DFT, 6 runs (49 to 50 atoms): 1 to 7 s each on one shared H100.", "search for a cluster's structures on the learned potential PET-MAD-S v1.6.0, 2 runs (49 to 50 atoms): 57 to 126 s each on 8 vCPUs (Intel Xeon).", "search for a cluster's structures on the learned potential PET-OMat-S v1.0.0, 2 runs (49 to 50 atoms): 91 to 220 s each on 8 vCPUs (AMD EPYC).", "r²SCAN+rVV10 points of a first look at a cluster, in the DFT code, 8 runs (49 to 50 atoms): 112 to 245 s each on 8 vCPUs (AMD EPYC, AMD EPYC 9755, Intel Xeon).", "r²SCAN+rVV10 points of a first look at a cluster (first steps chosen on PET-MAD-S v1.6.0, corrected to them), in the DFT code, 4 runs (49 to 50 atoms): 153 to 192 s each on 8 vCPUs (AMD EPYC, AMD EPYC 9755, Intel Xeon).", "r²SCAN+rVV10 points of a first look at a cluster (first steps chosen on PET-OMat-S v1.0.0, corrected to them), in the DFT code, 11 runs (49 to 50 atoms): 102 to 459 s each on 8 vCPUs (AMD EPYC, AMD EPYC 9755, Intel Xeon).", "r²SCAN+rVV10 points that relax a cluster, in the DFT code, 4 runs (49 to 50 atoms): 29 to 172 s each on 8 vCPUs (AMD EPYC, AMD EPYC 9755, Intel Xeon).", "r²SCAN+rVV10 points that relax a cluster (first steps chosen on PET-OMat-S v1.0.0, corrected to them), in the DFT code, 3 runs (50 atoms): 153 to 429 s each on 8 vCPUs (AMD EPYC, Intel Xeon).", "r²SCAN+rVV10 points that relax a cluster, with the search for lower states, in the DFT code, 4 runs (49 to 50 atoms): 511 to 697 s each on 16 vCPUs (AMD EPYC, Intel Xeon).", "PBEsol points that relax a cluster, with the search for lower states, in the DFT code, 3 runs (49 to 50 atoms): 118 to 219 s each on 16 vCPUs (AMD EPYC, Intel Xeon).", "rev-vdW-DF2 points that relax a cluster, with the search for lower states, in the DFT code, 3 runs (49 to 50 atoms): 85 to 196 s each on 16 vCPUs (AMD EPYC).", "HSE06+D3(BJ) single point of a cluster on its slab, with the search for lower states, in the DFT code, 2 runs (50 atoms): 51 to 78 s each on one H100.", "r²SCAN+rVV10 single points of a cluster lifted off its slab, with the search for lower states, in the DFT code, 2 runs (2 atoms): 51 to 93 s each on 8 vCPUs (AMD EPYC).", "r²SCAN+rVV10 scan of a sheet's lattice constant in the DFT code (3 atoms): 17 s on 8 vCPUs (AMD EPYC).", "r²SCAN+rVV10 relaxation of a clean slab (48 atoms): 261 s on 16 vCPUs (AMD EPYC).", "test of whether clusters break a slab's bonds, on the learned potential PET-MAD-S v1.6.0 (52 atoms): 60 s on 4 vCPUs (AMD EPYC).", "test of whether clusters break a slab's bonds, on the learned potential PET-OMat-S v1.0.0 (52 atoms): 58 s on 4 vCPUs (AMD EPYC).", "drawing of a cluster's random starts, 14 runs (49 to 54 atoms): 2 to 4 s each on 4 vCPUs (AMD EPYC, Intel Xeon).", "PBEsol scan of a sheet's lattice constant in the DFT code (3 atoms): 14 s on 8 vCPUs (AMD EPYC).", "PBEsol relaxation of a clean slab, 2 runs (48 atoms): 10 to 59 s each on 16 vCPUs (AMD EPYC).", "rev-vdW-DF2 scan of a sheet's lattice constant in the DFT code (3 atoms): 22 s on 8 vCPUs (AMD EPYC).", "rev-vdW-DF2 relaxation of a clean slab, 2 runs (48 atoms): 15 to 73 s each on 16 vCPUs (AMD EPYC).", "HSE06+D3(BJ) single point of a cluster on its slab, with the search for lower states, in the DFT code (49 atoms): 1,443 s on 32 vCPUs (AMD EPYC 9755).", "r²SCAN+rVV10 single point of a clean slab, with the search for lower states, in the DFT code (48 atoms): 726 s on 16 vCPUs (Intel Xeon).", "r²SCAN+rVV10 states of a free atom in the DFT code (1 atoms): 323 s on 8 vCPUs (AMD EPYC).", "r²SCAN+rVV10 relaxation of a bulk metal in the DFT code (1 atoms): 10 s on 8 vCPUs (AMD EPYC).", "r²SCAN+rVV10 single point of a clean slab, for its band edges, in the DFT code (48 atoms): 8 s on one H100.", "PBEsol single point of a clean slab, with the search for lower states, in the DFT code (48 atoms): 48 s on 16 vCPUs (AMD EPYC).", "PBEsol states of a free atom in the DFT code (1 atoms): 16 s on 8 vCPUs (AMD EPYC).", "PBEsol relaxation of a bulk metal in the DFT code (1 atoms): 7 s on 8 vCPUs (AMD EPYC).", "rev-vdW-DF2 single point of a clean slab, with the search for lower states, in the DFT code (48 atoms): 58 s on 16 vCPUs (AMD EPYC).", "rev-vdW-DF2 states of a free atom in the DFT code (1 atoms): 41 s on 8 vCPUs (AMD EPYC).", "rev-vdW-DF2 relaxation of a bulk metal in the DFT code (1 atoms): 9 s on 8 vCPUs (AMD EPYC).", "HSE06+D3(BJ) single point of a clean slab, with the search for lower states, in the DFT code (48 atoms): 37 s on one H200.", "HSE06+D3(BJ) states of a free atom in the DFT code (1 atoms): 63 s on 8 vCPUs (AMD EPYC).", "HSE06+D3(BJ) single point of a clean slab, for its band edges, in the DFT code (48 atoms): 8 s on one H200."]}